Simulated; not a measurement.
{"formula": "Fr3Ru2O8", "space_group": "R-3m", "property": "orbital make-up of the electronic states", "method": {"name": "r²SCAN, with Löwdin's projections of the states", "program": "our DFT code", "known_error": "In our tests on 61 crystals, our DFT code and VASP agreed within 0.05 eV on a centre and 1 point on a share nine times in ten, but another choice of orbitals often changes a share by 10 to 60% of itself, and typically moves a centre by 0.1 eV, or by 0.3 for an early metal's d and 0.7 for a metal's p."}, "notes": ["Our DFT code projects the states on free atoms' orbitals, made orthogonal by Löwdin's method, and our own script averages over energy, so counts and shares are approximate.", "A shell's centre is the mean energy of the middle 80% of its filled states, over all its element's atoms, and its marks are the means around their 10% and 90% points. Its count includes its share of the bonds, so a formally empty shell has one too.", "What a shell has below the lowest energy that is counted, as in the 2s bands of N, O and F, is left out, so its count can be short.", "Energies are from the Fermi level, and states are counted down to −12 eV. A shell may have gaps between its marks, so its centre is a mean and needn't be a level. Weight in a distant band can pull a mark far out, and the centre too.", "Densities of states are of both spins, and are converged to about 5%, except beside narrow peaks and in dips. Those at the Fermi level are averaged over about 0.1 eV, so beside a steep edge they take in its tail.", "The empty d shell of Fr isn't projected on, though those of Ca, Sr and Ba are. So the other atoms' figures take in part of that weight, and can read up to about a fifth higher than they would beside one of those three.", "The rest of the states lies in shells that aren't named, such as most elements' outer s, or in no orbital, as between the atoms. Most metals' empty p shells aren't projected on, so their neighbours' counts and shares take in part of that weight.", "The values leave out spin–orbit coupling.", "The remaining notes are on the crystal's structure and ground state.", "Nearly all the compounds of Fr from which the hull is built are copies of like elements' compounds, so a missing competing phase is likelier than usual.", "Without a U, r²SCAN can turn an insulating oxide or halide with moments into a metal.", "The magnetic orders were compared without spin–orbit coupling, which is strong on Ru, and can change which is lowest.", "r²SCAN can give a metal moments that are too large, or that the real one lacks, and can choose the wrong order."], "caution": "The crystal's structure or ground state is in some doubt; see the notes after the results.", "structure": {"cell": {"a": 6.49, "c": 23.836}, "sites": [["Fr", "3a", 0, 0, 0], ["Fr", "6c", 0, 0, 0.2038], ["Ru", "6c", 0, 0, 0.408], ["O", "6c", 0, 0, 0.335], ["O", "18h", 0.1465, 0.8535, 0.567]], "relaxed_in": "r²SCAN", "starting_structure": "a guess, made by putting other elements into another crystal's structure, with its cell estimated from like compounds, by learned potentials and a fit to DFT's volumes"}, "values": {"filled_shells": {"Ru 4d": {"electrons_per_atom": 5.3, "centre_eV": -6.42, "lower_mark_eV": -7.5, "upper_mark_eV": -2.7}, "O 2p": {"electrons_per_atom": 4.8, "centre_eV": -4.04, "lower_mark_eV": -6.9, "upper_mark_eV": -2.3}}, "states_at_the_fermi_level_per_eV_per_atom": 0.74, "mean_states_per_eV_per_atom_in_ranges_from_the_fermi_level": {"−1.5 to 0 eV": 0.15, "−0.3 to 0 eV": 0.72, "0 to 0.3 eV": 0.27, "0 to 1.5 eV": 0.26}, "shares_at_the_fermi_level_percent": {"O 2p": 59, "Ru 4d": 37, "the rest": 4}, "states_at_the_fermi_level_per_eV_per_atom_of_its_element": {"Ru 4d": 1.76, "O 2p": 0.71}}, "ground_state": {"method": "r²SCAN", "program": "our DFT code", "energy_above_hull_meV_per_atom": 0, "magnetic_order": "ferromagnetic", "kind_of_order_is_decided_in_this_method": false}, "notes_on_the_results": {"notes": ["Within 1.5 eV of the Fermi level the density of states, per eV and atom and averaged over about 0.1 eV, is highest (0.85) at −0.10 eV. It stays above half of that from −0.28 to +0.08 eV. Unaveraged, it is under 0.002, as in a gap or a very light band, from about −2.37 to −0.37 eV.", "The remaining notes are on the crystal's structure and ground state.", "The magnetic order is undecided, since the lowest states are too close to rank with confidence.", "A distortion to a lower symmetry strains the crystal by up to 0.3% and shifts atoms by up to 0.06 Å, which is averaged out in the structure that is given."]}, "run_times": {"this_property": ["Our DFT code, r²SCAN single point with density of states (13 atoms, 7×7×7 k-mesh, 13×13×13 k-mesh for the density of states, spin-polarised): 3.4 min on 16 vCPUs (AMD EPYC)."]}}